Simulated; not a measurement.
{"film": "amorphous In–Ga–Zn oxide (In:Ga:Zn = 2:2:1)", "defect": "one F in place of an O", "series": "F atoms in place of O in amorphous In–Ga–Zn oxide (In:Ga:Zn = 2:2:1), from site to site", "method": "Plane-wave PAW DFT in our DFT code, at the one k-point (¼, ¼, ¼) and at the film's own fixed lattice. r²SCAN found the structures, with the middle of a smooth cutoff at 330 eV in the searches and then at 540 eV. HSE06, DD-PBE0 and HISS are single points at those structures, at 510 eV. DD-PBE0 has 1/ε∞ = 0.278 of exact exchange, by the film's calculated ε∞, and HISS is a double range-separated hybrid. An even number of electrons was relaxed without spin, and then tested for a lower magnetic state in r²SCAN, but not in the hybrids. \"HSE06, relaxed\" is no single point, but has each structure converged again in HSE06. At each charge DFT relaxed starting structures about the site. Where a first round of those gave a form of the wanted sort, with an even number of electrons, a learned potential proposed more. The lowest form of that sort was taken, which needn't be the lowest in the cell. Where hops were searched, it then settled, step by step, into any lower minimum that it reaches with its charge kept, either over less than 0.2 eV or, if that minimum is no hop away, by a way no higher than its lowest hop. The film wasn't annealed about it. At +1 it's the ion F⁻ at the chosen O's site, or within 2.5 Å of it. At −1, r²SCAN searched for a form that traps two further electrons on metals, of which one lies within 4.2 Å of that site or of the ion. Where there is none, or the level (+1/−1) lies over the conduction edge, it's a shallow donor as far as this search shows, and any such trap is at most metastable. Its starts had the ion at or beside its site, so that form and level are for an ion that has had no time to diffuse away. Parting into a neutral vacancy and a distant ion is often lower, and is estimated apart, where both were calculated. That adds the vacancy's formation energy to that of the added ion that is its cell's lowest in r²SCAN, with no interaction or barrier. Charge 0 wasn't searched, since all three traps of one electron that we tested gave it to the band in a larger cell. A hop moves the defect by over 1.5 Å, or changes which anions are bonded to each other. It keeps its charge all the way, and in r²SCAN has a barrier back of at least 0.15 eV. Ways on which the charge leaves for a band weren't aimed at, and don't count. A move of under 2.5 Å counts only if the ion both loses a metal and gains one. Changing places with an O was hardly searched. A hop may only cross the void that it's in, and leaving that can take several times as much, so the lowest doesn't show how mobile it is. Its hops were aimed at places between the film's atoms. Most leave its own site vacant, though an O may move in. Those by way of a second vacancy, which may be far lower, weren't searched. A hop's barrier is r²SCAN's highest saddle over the start, with no zero-point energy or correction for images. Where it has several, those within 0.1 eV of that one were tested too, and some lower ones, as where its prefactor is large. Its rate adds the waiting time over any of them that lengthens the wait by a quarter or more in some method. An untested one may still be the slowest. A rate is along that one way, and counts no time in any minimum but the start. A hop's end may fall further. A single hop may be undone, so these aren't the activation energies of diffusion. Climbing-image nudged elastic bands (NEBs) ran towards the likeliest neighbouring minima. A saddle was sought at each hump, and any that converged was relaxed down both sides, until saddles, or NEBs with no hump, joined the two ends, or a few rounds had run. The lowest hops found are given, with each sort of end in turn. Rates are from harmonic transition-state theory with quantum modes and no thermal expansion, times Skodje and Truhlar's tunnelling factor for a parabolic barrier. A prefactor is one saddle's rate divided by exp(−barrier/kT), so it includes the zero-point energy, which the barrier leaves out. Every method's rate has r²SCAN's prefactor, in which any other mode within 15 cm⁻¹ of zero counts as 15. The modes are the whole cell's, at the lower cutoff. Structures and charges are r²SCAN's. A way that was still unjoined after a few rounds of NEBs was dropped, unless those put it under every joined hop, in which case more were run. In, Ga and Zn count as bonded to O, F or N within 2.65, 2.35 and 2.5 Å, and to Cl within 0.35 more. Two anions are bonded within 2.1 Å, or 2.3 with Cl. A metal's count of O leaves out an added O₂. Its bond to O is broken or made if it passes that length by 0.15 Å on both sides.", "film's_making": "The film is modelled by 8 cubic, periodic and stoichiometric cells of 168 atoms, with no surface and no hydrogen of their own. A learned potential cooled each from a melt, at 10 K/ps from 1,900 to 700 K, at no pressure. r²SCAN relaxed the cells to zero pressure, though a cube keeps a shear stress of about 1 GPa, and aged them: it put a vacancy (neutral, and +2) or a proton at each O, or a hydride beside each metal atom, relaxed, undid that and relaxed again, and kept any form that was over 0.04 eV lower with no O–O or metal–metal bond. A wider search can still find lower ones. A sputtered or ALD film isn't made so, and its structure may differ.", "known_errors": "At 14 sites of seven such defects in two compositions, r²SCAN's search was repeated with about twice the starts and paths. Two, of F and Cl in an O's place, found lower starts and hadn't ended. Of the others' 14 lowest barriers, eight stayed within 0.05 eV, and six fell, by 3 to 23%, so a lower hop is often missed. Converged again in cells four times as large, in r²SCAN at the lower cutoff, 13 barriers moved by 0.06 eV (root mean square; 4% of their mean), and one of them by about 20%. Another, which moves 26 atoms, didn't converge there. At the same structures, 94 r²SCAN barriers, none of them O₂'s, differed in VASP by 0.05 eV (root mean square; 4% of their mean), and the oxide ion's by 9%. Against the RPA at the same structures, 131 barriers of F, Cl, N₂ and the oxide ion differed by 8% in r²SCAN, 4% in HSE06, 5% in DD-PBE0 and 14% in HISS (root mean squares, over their mean of 1.3 eV). These defects' prefactors weren't tested, and nor was the harmonic approximation.", "lab_check": "We know of no measured barrier or rate that is surely this defect's, so these values are unchecked.", "cell": {"atoms": "In28 Ga28 Zn14 O98", "side_Å": 12.84, "film's_density_g/cm³": 5.88}, "site": "cell 3, site 73 (In2GaZn), an O that was chosen at random, apart from its cell's others", "charges": [{"charge": "+1", "start": {"it_is": "a fluoride ion", "its_anions": [{"atom": "F", "its_metals_(and_how_many_O_each_has)": "Ga at 2.11 Å (4 O), In at 2.19 Å (5 O), In at 2.21 Å (5 O), Zn at 2.42 Å (4 O)", "Bader_charge_e": -0.8}]}, "search": "18 relaxations at neighbouring places, 15 NEBs and 17 saddles, some of which may be the same", "hops": [{"hop": "F changes places with an O", "its_move_Å": 2.99, "its_metals": {"kept": "In", "lost": "InGaZn", "gained": "Ga"}, "from_its_site_at_the_start_and_the_end_Å": [0.1, 3.0], "an_O_ends_within_1_Å_of_where_it_was": true, "saddles_on_the_way": 1, "film's_change": {"furthest_move": "F by 2.99 Å", "move_over_0.5_Å": "1 F and 1 O", "bonds_broken": "1 Ga–O", "bonds_made": "1 In–O"}, "saddle": {"its_unstable_mode_moves_most": "F", "its_anions": [{"atom": "F", "its_metals_(and_how_many_O_each_has)": "Ga at 2.00 Å (4 O), In at 2.12 Å (4 O)", "Bader_charge_e": -0.8}], "atoms_within_3.5_Å_of_the_moving_F_xyz": "F 0.00 0.00 0.00; Ga 1.91 0.09 0.58; In 0.16 -1.50 -1.49; O 1.56 -1.80 0.16; O -1.52 1.90 0.05; O 1.25 1.24 1.94; O -1.58 -0.53 -2.18; In -2.70 0.28 -0.56; O 2.60 1.24 -0.62; In -0.91 1.83 2.14; O -2.66 -1.77 0.38; Ga 0.85 -2.65 1.76", "imaginary_wavenumber_cm⁻¹": 90}, "end": {"it_is": "a fluoride ion", "its_anions": [{"atom": "F", "its_metals_(and_how_many_O_each_has)": "Ga at 1.84 Å (3 O), In at 2.49 Å (4 O)", "Bader_charge_e": -0.79}]}, "end_over_the_start_eV": {"r²SCAN": 0.42, "HSE06": 0.34, "DD-PBE0": 0.33, "HISS": 0.32, "HSE06, relaxed": 0.35}, "barrier_eV": {"r²SCAN": 1.8, "HSE06": 1.79, "DD-PBE0": 1.81, "HISS": 1.82, "HSE06, relaxed": 1.81}, "barrier's_range_across_methods": {"eV": 0.03, "percent_of_their_mean": 2}, "zero-point_change_eV": -0.01, "rates": {"100 °C": {"prefactor_THz": 9.8, "log10_of_the_rate_per_second": {"r²SCAN": -11.3, "HSE06": -11.2, "DD-PBE0": -11.4, "HISS": -11.6, "HSE06, relaxed": -11.4}, "range_in_decades": 0.4}, "250 °C": {"prefactor_THz": 10.0, "log10_of_the_rate_per_second": {"r²SCAN": -4.3, "HSE06": -4.3, "DD-PBE0": -4.4, "HISS": -4.5, "HSE06, relaxed": -4.4}, "range_in_decades": 0.3}, "400 °C": {"prefactor_THz": 11.0, "log10_of_the_rate_per_second": {"r²SCAN": -0.5, "HSE06": -0.4, "DD-PBE0": -0.5, "HISS": -0.6, "HSE06, relaxed": -0.5}, "range_in_decades": 0.2}}}], "barriers_of_the_other_hops_that_were_found,_in_r²SCAN_at_the_lower_cutoff_eV": [2.06, 2.15, 2.27], "notes": ["r²SCAN's search also met a minimum 0.28 eV under the start, with the defect 2.8 Å away and 2 of the atoms moved by over 0.5 Å."]}], "note_on_the_runs": "A run of rough relaxations has up to four, with the time of all and the steps of the longest.", "run_times": ["rough r²SCAN relaxations of a search, in our DFT code, 5 runs (168 atoms): 428 to 3,513 s each on 4 vCPUs (AMD EPYC, Intel Xeon).", "rough r²SCAN bands, with their saddles and descents, in our DFT code, 15 runs (168 atoms): 250 to 5,326 s each on 4 vCPUs (AMD EPYC, AMD EPYC 9755, Intel Xeon).", "r²SCAN saddle search and single point, in our DFT code (168 atoms): 177 s on 8 vCPUs (AMD EPYC).", "single points in HSE06, DD-PBE0, HISS, with the search for lower states, in our DFT code, 2 runs (168 atoms): 40 to 42 s each on one H100.", "HSE06 saddle search and single point, in our DFT code (168 atoms): 32 s on one H100.", "r²SCAN relaxation and single point, in our DFT code (168 atoms): 256 s on 8 vCPUs (AMD EPYC).", "HSE06 relaxation and single point, in our DFT code (168 atoms): 24 s on one H100.", "the whole cell's rough r²SCAN force constants, by finite differences, in our DFT code, 2 runs (168 atoms): 202 to 209 s each on one H100."]}